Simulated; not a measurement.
{"formula": "LaY7O12", "space_group": "I2_12_12_1", "property": "core-level binding energy in X-ray photoemission", "of": {"line": "O 1s"}, "method": {"name": "HSE06 without the valence electrons' spin–orbit coupling, with a core electron taken out of one atom in a supercell of 40 atoms, and the valence electrons relaxed (ΔSCF)", "program": "dft", "known_error": "In our tests without moments, this calculation in HSE06 missed 25 measured lines of B to Ti by 0.45 eV on average, mostly on the low side."}, "notes": ["The hole leaves the supercell charged. The DFT code adds 0.65 eV for its periodic images, with the electrons' permittivity of 3.8 that it gives in r²SCAN.", "Counted from the valence band's top, an energy tells as much of that top as of the atom's charge, and a spectrum that is counted from the Fermi level would lie higher.", "The sites of O are numbered as the structure lists them, and a value without a site is the mean over its atoms.", "The energies are the calculation's own, with no measured line to set their scale. In the supercell, the DFT code's search for a lower state of the electrons was off. Satellites, vibrations and surfaces are left out.", "The remaining notes are on the crystal's structure and ground state.", "The gap in r²SCAN is typically 20 to 30% too narrow, by our tests."], "structure": {"cell": {"a": 10.697, "b": 10.707, "c": 10.721}, "sites": [["La", "4c", 0, 0.25, 0.2214], ["Y", "4a", 0.2852, 0, 0.25], ["Y", "4a", 0.7786, 0, 0.25], ["Y", "4b", 0.25, 0.214, 0], ["Y", "4b", 0.25, 0.7178, 0], ["Y", "4c", 0, 0.25, 0.7172], ["Y", "8d", 0.0025, 0.4989, 0.9955], ["O", "8d", 0.0977, 0.141, 0.869], ["O", "8d", 0.104, 0.3658, 0.3765], ["O", "8d", 0.1289, 0.4001, 0.6432], ["O", "8d", 0.1335, 0.0897, 0.134], ["O", "8d", 0.1394, 0.1305, 0.5988], ["O", "8d", 0.146, 0.3711, 0.0971]], "relaxed_in": "r²SCAN", "starting_structure": "a guess, made by putting other elements into another crystal's structure, and relaxing or resizing it with learned potentials"}, "values": {"binding_energy_from_the_valence_band_top_eV": 526.08, "binding_energy_from_the_valence_band_top_by_site_eV": {"O1": 526.12, "O2": 526.13, "O3": 526.09, "O4": 526.06, "O5": 526.08, "O6": 526.01}, "counted_from": "the valence band's top"}, "ground_state": {"method": "r²SCAN", "program": "dft", "energy_above_hull_meV_per_atom": 13, "magnetic_order": "none"}, "notes_on_the_results": {"notes": ["The same calculation in plain r²SCAN gives a mean of 527.51 eV. Part of that difference is the core's own, and alike in all of the element's crystals."]}, "run_times": {"this_property": ["HSE06 single point (40 atoms, 2×2×2 k-mesh): 31 s on 16 vCPUs (AMD EPYC).", "r²SCAN DFPT permittivity and Born charges with their ground state (40 atoms, 3×3×3 k-mesh, further k-points of its own for the field's response): 55 s on 16 vCPUs (AMD EPYC).", "pydefect, image-charge correction: 2 s on 4 vCPUs (AMD EPYC).", "HSE06 ΔSCF core-level binding energy from a ground state and a spin-polarised core-hole run, 6 runs (40 atoms, 2×2×2 k-mesh): 16 to 19 min each on 16 vCPUs (AMD EPYC), summing to 1.8 h.", "r²SCAN single point (40 atoms, 2×2×2 k-mesh): 16 s on 4 vCPUs (AMD EPYC).", "r²SCAN ΔSCF core-level binding energy from a ground state and a spin-polarised core-hole run, 6 runs (40 atoms, 2×2×2 k-mesh): 36 to 46 s each on 16 vCPUs (AMD EPYC), summing to 3.9 min.", "Together these used 30 vCPU-hours."]}}